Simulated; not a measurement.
{"series": "Pairs of an interstitial Ga with a defect on a site of N in wurtzite GaN, at the charge +1", "what_changes": "the partner", "about": "These values are gathered from the members' own records, and the series may have further members that aren't given here. A pair of members is compared in the methods that have both. The methods disagree on it if two put it in opposite orders, each by more than any stated margin, and it's otherwise too close to tell if one is within that margin. Signs are counted likewise. A percentage is null where the mean size is within the margin. Agreement between methods doesn't show that they're right.", "quantities": [{"quantity": "the relaxation volume with the Fermi level tied to the conduction band's edge, in Å³", "methods_and_checks": ["Plane-wave PAW DFT, from supercells' stresses, with each method on its own lattice. Against measurements, and as a share of their mean size, HSE06 missed the volumes of 12 dopants in Si, Ge, GaAs and diamond by 20% on average, the pressure shifts of 16 levels in Si, Ge, GaAs and InP by 19%, and the traceless dipoles of 6 defects in Si and diamond by 26%, with every clear sign right. Most of those levels' shifts are largely the band's own. No other host was checked, and so no oxide or nitride."], "members": [{"member": "As on a site of N", "HSE06": 44.0, "DD-r²SCAN": 43.2, "r²SCAN": 43.8}, {"member": "P on a site of N", "HSE06": 38.9, "DD-r²SCAN": 38.2, "r²SCAN": 38.7}], "agreement": {"margin": 0.7, "all methods": {"on_each_member's_sign": {"agree": 2, "disagree": 0}, "on_each_pair's_order": {"agree": 1, "disagree": 0}}, "DD-r²SCAN against HSE06": {"on_each_member's_sign": {"agree": 2, "disagree": 0}, "on_each_pair's_order": {"agree": 1, "disagree": 0}, "mean_difference": -0.75, "mean_absolute_difference_as_percent_of_the_mean_size": 1.8, "mean_absolute_difference_in_changes_between_members_as_percent_of_their_mean_size": 2.0}, "r²SCAN against HSE06": {"on_each_member's_sign": {"agree": 2, "disagree": 0}, "on_each_pair's_order": {"agree": 1, "disagree": 0}, "mean_difference": -0.2, "mean_absolute_difference_as_percent_of_the_mean_size": 0.5, "mean_absolute_difference_in_changes_between_members_as_percent_of_their_mean_size": 0.0}}}]}